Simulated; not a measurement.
{"property": "how strain changes a point defect's energies", "host": "In0.5Ga0.5As ordered in (001) planes", "formula": "InGaAs2", "defect": "Os on a site of Ga", "symbol": "Os_Ga", "method": "Plane-wave PAW DFT, in a supercell of 256 sites with one k-point away from Γ, Gaussian smearing of 0.01 eV and no symmetry, at 0 K and without vibrations, dispersion or spin–orbit coupling. Each charge starts from its own lowest site, structure and spin, which a search of many sites, rebonded shapes and random moves had found in r²SCAN and HSE06, without strain. HSE06 relaxed the atoms to 0.005 eV/Å without strain, and to 0.01 at each strain of the series. DD-r²SCAN and r²SCAN each moved the atoms again, without strain. Each method has its own lattice and elastic constants, and its cutoff's middle is 390 eV in HSE06, 570 eV in DD-r²SCAN and 570 eV in r²SCAN. DD-r²SCAN is a dielectric-dependent global hybrid on r²SCAN, whose 8.0% of exact exchange is the inverse of r²SCAN's optical permittivity. Each relaxed cell was searched for lower electronic states. A strained one starts from the unstrained structure and magnetic order, so another form may come lower under strain. Dipoles come from the stress less the perfect supercell's, averaged over the defect's own symmetry. Charged formation energies have Kumagai and Oba's correction, with r²SCAN's static permittivity and its slope in the strain. Their dipoles take the band edge's own slope, in place of the program's estimated offset.", "known_error": "Against measurements, and as a share of their mean size, HSE06 missed the volumes of 12 dopants in Si, Ge, GaAs and diamond by 20% on average, the pressure shifts of 16 levels in Si, Ge, GaAs and InP by 19%, and the traceless dipoles of 6 defects in Si and diamond by 26%, with every clear sign right. Most of those levels' shifts are largely the band's own. No other host was checked, and so no oxide or nitride.", "definitions": "Strain and stress are positive in tension. The conventional cell's a lies along x and its b in the plane of x and y, and tensors are listed as xx, yy, zz, yz, xz and xy. The elastic dipole is minus the formation energy's slope in the strain, with the atoms' chemical potentials fixed. The relaxation volume is that energy's slope in the pressure, where 1 Å³ is 6.24 meV/GPa. It's the crystal's change of volume at a fixed number of sites. An atom's listed neighbours are only its nearest, and may leave out bonds that are over about a tenth longer. This ordered cell's [1 0 0] is zinc blende's [1 1 0]. A charged defect's values depend on where its electrons go, and have the Fermi level tied to the valence band's top unless they name the conduction band. Where a strain splits either edge, dipoles and slopes take its mean, while the series takes the highest valence state and the lowest conduction one. Under biaxial strain the crystal is a film on the named plane with a free face, and under uniaxial stress a bar along the named direction with free sides, both by linear elasticity. The values hold only for the printed form and its copies under the host's symmetry. Any form on an unlike site or along an unlike bond wasn't strained, though it can lie close in energy and have slopes of the other sign.", "notes": [], "host_crystal": {"space_group": "P-4m2", "a_b_c_Å": {"HSE06": [4.16, 4.16, 5.926], "DD-r²SCAN": [4.145, 4.145, 5.91], "r²SCAN": [4.153, 4.153, 5.922]}, "volume_per_atom_Å3": {"HSE06": 25.64, "DD-r²SCAN": 25.38, "r²SCAN": 25.54}, "bulk_modulus_GPa": {"HSE06": 64, "DD-r²SCAN": 66, "r²SCAN": 64}, "elastic_constants_in_HSE06_GPa": {"C11": 119, "C12": 24, "C13": 47, "C33": 100, "C44": 47, "C66": 25}, "band_gap_eV": {"HSE06": 0.61, "DD-r²SCAN": 0.67, "r²SCAN": 0.3}, "gap_under_pressure_meV_per_GPa": {"HSE06": 103.9, "DD-r²SCAN": 99.6, "r²SCAN": 96.0}, "dipole_to_add_per_unit_charge_for_the_conduction_band_in_HSE06_eV": [5.9, 5.9, 8.3, 0.0, 0.0, 0.0]}, "states": [{"charge": 1, "net_spin_μB": 0, "structure_in_HSE06": {"point_group_within_0.04_Å": "-42m", "in_words": "One Os has 4 As at 2.38 Å, and lies on a site of Ga, which in the perfect crystal has 4 neighbours at a mean 2.49 Å.", "nearest_atoms_Å": ["Os 0.00 0.00 0.00", "As 1.99 0.00 -1.31", "As 0.00 -1.99 1.31", "As -1.99 0.00 -1.31", "As 0.00 1.99 1.31"]}, "Bader_charges_and_volumes_in_HSE06": "Os +0.00 e and 24.6 Å³; the perfect host's As -0.83 e and 31.3 Å³; the perfect host's Ga +0.83 e and 17.1 Å³; the perfect host's In +0.84 e and 22.9 Å³", "elastic_dipole_eV": {"HSE06": [-0.2, -0.2, -2.5, 0.0, 0.0, 0.0], "DD-r²SCAN": [0.0, 0.0, -2.3, 0.0, 0.0, 0.0], "r²SCAN": [0.1, 0.1, -2.1, 0.0, 0.0, 0.0]}, "relaxation_volume_Å3": {"HSE06": -2.4, "DD-r²SCAN": -1.7, "r²SCAN": -1.5}, "relaxation_volume_with_the_Fermi_level_at_the_conduction_band_Å3": {"HSE06": 14.2, "DD-r²SCAN": 14.2, "r²SCAN": 13.8}, "slopes_of_the_formation_energy": {"meV_per_%_of_biaxial_strain": {"(0 0 1)": {"HSE06": -19, "DD-r²SCAN": -22, "r²SCAN": -21}}, "meV_per_%_of_strain_under_uniaxial_stress": {"[1 0 0]": {"HSE06": -9, "DD-r²SCAN": -11, "r²SCAN": -10}}}}], "agreement_of_the_methods": "Each of the defect's volumes and slopes has 3 methods. Of the 4 that aren't close to zero, they agree on every sign, and their range is a median 14% of the largest size.", "series_in_HSE06": {"hydrostatic_pressure": {"volume_change_%": [-1.5, 0.0, 1.5], "pressure_GPa": [1.0, 0.0, -0.92], "band_gap_eV": [0.708, 0.608, 0.509], "charge_+1": {"change_in_formation_energy_meV": [-14, 0, 14], "the_same_at_the_conduction_band_meV": [86, 0, -85], "mean_distance_from_Os_to_its_4_nearest_As_Å": [2.374, 2.38, 2.386]}}, "biaxial_strain_on_(0 0 1)": {"strain_%": [-2.0, -1.0, 0.0, 1.0, 2.0], "stress_GPa": [-2.12, -1.02, 0.0, 0.96, 1.85], "volume_change_per_unit_strain": 1.05, "band_gap_eV": [0.675, 0.645, 0.608, 0.566, 0.484], "rise_of_the_valence_top_beyond_its_mean_slope_meV": [7, 2, 0, 1, 41], "what_spin–orbit_coupling_would_add_to_that_rise_meV": [1, 0, 0, 0, -10], "charge_+1": {"change_in_formation_energy_meV": [40, 19, 0, -18, 1], "the_same_at_the_conduction_band_meV": [107, 56, 0, -60, -123], "mean_distance_from_Os_to_its_4_nearest_As_Å": [2.37, 2.375, 2.38, 2.385, 2.391]}}, "uniaxial_stress_along_[1 0 0]": {"strain_%": [-1.0, 0.0, 1.0], "stress_GPa": [-0.99, 0.0, 0.95], "volume_change_per_unit_strain": 0.52, "band_gap_eV": [0.587, 0.608, 0.552], "rise_of_the_valence_top_beyond_its_mean_slope_meV": [39, 0, 36], "what_spin–orbit_coupling_would_add_to_that_rise_meV": [-29, 0, -25], "charge_+1": {"change_in_formation_energy_meV": [48, 0, 26], "the_same_at_the_conduction_band_meV": [27, 0, -30], "mean_distance_from_Os_to_its_4_nearest_As_Å": [2.378, 2.38, 2.383]}}}, "run_times": ["HSE06 relaxation and search for lower states of the perfect supercell, in the DFT code (256 atoms): 104 s on one H200.", "HSE06 relaxation and search for lower states, in the DFT code (256 atoms): 125 s on one H100.", "HSE06 relaxations and searches for lower states under strain of the perfect supercell, in the DFT code, 3 runs (256 atoms): 194 to 353 s each on one H200.", "HSE06 relaxations and searches for lower states under strain, in the DFT code (256 atoms): 915 s on one H100.", "DD-r²SCAN relaxation and search for lower states of the perfect supercell, in the DFT code (256 atoms): 181 s on one H200.", "DD-r²SCAN relaxation and search for lower states, in the DFT code (256 atoms): 222 s on one H100.", "r²SCAN relaxation and search for lower states of the perfect supercell, in the DFT code (256 atoms): 407 s on 32 vCPUs (AMD EPYC).", "r²SCAN relaxation and search for lower states, in the DFT code (256 atoms): 1,489 s on 32 vCPUs (AMD EPYC 9755)."]}